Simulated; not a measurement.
{"material": "P6₃/mmc Ti₂GaC(0001) on P4/nmm BiOI(001)", "family": "metals on semiconductors and insulators", "design": {"substrate": "BiOI", "film": "Ti2GaC", "fit": 1}, "method": "One abrupt interface between two stoichiometric slabs in vacuum, at 0 K, with the film strained to the substrate. Indices are on the axes of each space group's standard setting. Each crystal was relaxed beforehand in r²SCAN+rVV10 in VASP. The learned potential PET-MAD ranked its faces and endings, and with D3 chose the arrangement, and but for magnetic metals and some other magnets set the film's thinning and inner displacements and each slab's far face, which DFT holds as they are. r²SCAN+rVV10 in our DFT code (PAW, 480 eV, dipole correction) relaxed up to 6 Å on each side of the interface, and the same atoms of each slab alone, for up to three pairs of endings. The values are those of the pair with the highest work of separation less the cost of its two cuts, which is the potential's less what the bare slabs gain in DFT. Band edges are those of the unstrained bulk crystals in HSE06, plus any spin–orbit shift from r²SCAN in VASP, lined up by the atoms' potentials in each slab's middle, and followed to the interface along any field there.", "check_against_measurements": {"summary": "The barriers were compared with published measurements on 249 pairs, whatever face was measured and with a pair's two barriers related by its measured gap, and were 0.45 eV off for electrons and 0.53 for holes (root mean square), with the largest misses on wide gaps. Their differences between two substrates under one metal beat predicting none, though for electrons only narrowly without the gaps of over 5 eV, but those between two metals on one substrate didn't: they were 0.44 eV off against 0.38, though 70% of those measured at 0.2 eV or more had the right sign. The works were compared with those of 62 pairs, mostly from liquid drops on ceramics or glass and then raised by 28% (the median by which the solid metals' calculated surface energies exceed their liquids' measured surface tensions), and were 0.76 J/m² too high on average, most of all on nitrides, SiC and diamond, and their differences were worse than predicting none (1.04 against 0.54 J/m²). The dipole is unchecked. Where two metals' barriers were calculated to differ by 0.65 eV or more, the measured difference was typically a third of that, so a ranking of metals is the calculation's, and may not hold in real contacts. The 25 electron barriers that were calculated at 0.6 eV or less, with 1.5 eV or more for holes, were 0.5 eV too low on average. About a fifth of the library was added after this comparison: most of its magnets, ordered alloys and semimetals, every crystal of over 24 atoms, and those with Pr, Nd or a noble gas. Eleven electron barriers with those metals, seven of them Cr's, were then 0.77 eV off, or 0.43 without Cr on BN, which was 2.2 eV too low. Three more were stopped unfinished.", "properties": {"electron barrier": {"bar": "missed, with an error in a change of substrate of 0.63 eV, against a bar of 0.40 and 1.31 for predicting no change", "least_change_taken_as_resolved": "0.65 eV"}, "hole barrier": {"bar": "missed, with an error in a change of substrate of 0.80 eV, against a bar of 0.40 and 1.71 for predicting no change", "least_change_taken_as_resolved": "0.8 eV"}}, "failed": {"a barrier's change between two metals on one substrate": "an error of 0.44 eV, against a bar of 0.40 and 0.38 for predicting no change", "work of separation": "an error in a change of 1.04 J/m², against a bar of 0.45 and 0.54 for predicting no change"}}, "warnings": ["Nothing tests how far the two crystals would react in time, or whether this interface could be grown. Other faces, endings or oxygen contents can give very different values."], "caution": "Some of these results are doubtful; see the notes after them.", "substrate": {"formula": "BiOI", "space_group": "P4/nmm", "lattice_lengths_A": [3.995, 3.995, 9.234], "face": "(001)", "cells_in_the_ending": 1, "outer_planes_before_relaxing": "I, Bi at 1.8 Å", "on_the_relaxed_bare_face": "each element's outermost atom lies at a depth of 0.0 Å for I, 1.9 Å for Bi and 3.1 Å for O", "r2scan_rvv10_gap_without_spin_orbit_coupling_eV": 1.91, "spin_orbit_coupling_included": true, "bare_ionisation_energy_eV": 6.89}, "film": {"formula": "Ti2GaC", "space_group": "P6_3/mmc", "lattice_lengths_A": [3.064, 3.064, 13.316], "face": "(0001)", "cells_in_the_ending": 1, "outer_planes_before_relaxing": "Ti, C at 1.1 Å, Ti at 2.3 Å", "on_the_relaxed_bare_face": "each element's outermost atom lies at a depth of 0.0 Å for Ti, 1.1 Å for C and 4.5 Å for Ga", "note": "The lattice lengths are the unstrained crystal's, and the bare levels the strained film's.", "bare_work_function_eV": 4.83}, "fit": "12 cells of Ti₂GaC(0001) on 6 of BiOI(001), with [11-20] along [120], in 95.7 Å² and 168 atoms; the film is strained by +2.5% and −4.3% in the plane and +0.7% along its normal", "values": {"hole_barrier_eV": 2.68, "work_of_separation_J_per_m2": 1.17, "shortest_distance_across_A": 2.7, "interface_dipole_eV": 0.61}, "standard_errors": {"hole_barrier_eV": 0.66, "interface_dipole_eV": 0.66}, "definitions": {"hole_barrier_eV": "The Fermi level less the substrate's valence edge.", "work_of_separation_J_per_m2": "The energy to part the interface into two relaxed slabs, with the film still strained.", "shortest_distance_across_A": "The shortest distance between an atom of the substrate and one of the film.", "interface_dipole_eV": "How far joining raises the film's levels against the substrate's, from where a common vacuum level puts them.", "standard_errors": "Rough allowances for tied endings, a field in a slab, charge in r²SCAN's bands or a semimetal's gap on the k-mesh. They aren't statistical, and leave out the method's own error."}, "search": ["the learned potential PET-MAD, with D3's dispersion, relaxed 32 placings of 2 pairs of endings, and has a work of separation of 1.65 J/m² for this one", "BiOI ends, before relaxing and in one cell of its face, in I, Bi at 1.8 Å", "Ti₂GaC ends, before relaxing and in one cell of its face, in Ti, C at 1.1 Å, Ti at 2.3 Å"], "bonding": "shortest distance across 2.70 Å (Ti–I, the film's atom first); contacts within 1.17 times their covalent radii and 0.7 Å of both atoms' shortest: Ti–I 16.7 per nm² at 2.70–3.32 Å", "structure": {"cell_A": [[3.995, 7.99, 0.0], [-7.99, 7.99, 0.0], [0.0, 0.0, 43.2]], "symbols": "I Bi O O Bi I I Bi O O Bi I I Bi O O Bi I I Bi O O Bi I I Bi O O Bi I I Bi O O Bi I I Bi O O Bi I I Bi O O Bi I I Bi O O Bi I I Bi O O Bi I I Bi O O Bi I I Bi O O Bi I Ga Ti C Ti Ga Ti C Ti Ga Ti C Ti Ga Ti C Ti Ga Ti C Ti Ga Ti C Ti Ga Ti C Ti Ga Ti C Ti Ga Ti C Ti Ga Ti C Ti Ga Ti C Ti Ga Ti C Ti Ga Ti C Ti Ga Ti C Ti Ga Ti C Ti Ga Ti C Ti Ga Ti C Ti Ga Ti C Ti Ga Ti C Ti Ga Ti C Ti Ga Ti C Ti Ga Ti C Ti Ga Ti C Ti Ga Ti C Ti", "substrate_atoms": 72, "positions_from_the_learned_potential_A": [[-2.0, 4.0, 6.96], [-4.0, 5.99, 8.82], [-0.0, 11.98, 10.04], [-2.0, 5.99, 10.04], [-2.0, 3.99, 11.26], [-3.99, 5.99, 13.1], [-2.0, 3.99, 16.2], [-3.99, 5.99, 18.04], [-0.03, 11.98, 19.34], [-2.0, 5.98, 19.32], [-2.0, 3.98, 20.48], [-3.9, 5.91, 22.75], [-2.0, 7.99, 6.96], [-4.0, 9.98, 8.82], [-4.0, 7.99, 10.04], [-2.0, 9.99, 10.04], [-2.0, 7.99, 11.26], [-3.99, 9.99, 13.1], [-2.0, 7.99, 16.2], [-3.99, 9.99, 18.04], [-3.99, 7.98, 19.32], [-2.01, 9.98, 19.36], [-2.01, 7.96, 20.43], [-3.93, 9.86, 22.78], [-2.0, 11.99, 6.96], [-4.0, 13.98, 8.82], [-4.0, 11.98, 10.04], [-2.0, 13.98, 10.04], [-2.0, 11.98, 11.26], [-3.99, 13.98, 13.1], [-2.0, 11.98, 16.2], [-3.99, 13.98, 18.04], [-3.98, 11.99, 19.32], [-5.99, 5.99, 19.34], [-2.0, 11.99, 20.45], [-3.96, 14.35, 22.84], [-5.99, 7.99, 6.96], [-0.0, 1.99, 8.82], [3.99, 7.99, 10.04], [-5.99, 9.99, 10.04], [-5.99, 7.99, 11.26], [0.0, 2.0, 13.1], [-5.99, 7.99, 16.2], [0.0, 2.0, 18.04], [-7.99, 7.99, 19.34], [-5.97, 10.0, 19.33], [-5.99, 7.99, 20.46], [0.01, 2.07, 22.44], [2.0, 4.0, 6.96], [-0.0, 5.99, 8.82], [-0.0, 3.99, 10.04], [2.0, 5.99, 10.04], [-5.99, 11.98, 11.26], [0.0, 5.99, 13.1], [-5.99, 11.98, 16.2], [0.0, 5.99, 18.04], [0.01, 4.0, 19.34], [2.0, 6.0, 19.33], [-5.98, 11.99, 20.45], [-0.02, 5.94, 22.8], [2.0, 7.99, 6.96], [-0.0, 9.98, 8.82], [-0.0, 7.99, 10.04], [2.0, 9.99, 10.04], [2.0, 7.99, 11.26], [0.0, 9.99, 13.1], [2.0, 7.99, 16.2], [0.0, 9.99, 18.04], [-0.02, 7.98, 19.33], [1.98, 9.97, 19.31], [1.99, 8.01, 20.46], [-0.17, 9.83, 22.73], [-3.62, 9.45, 36.24], [-3.49, 7.68, 34.1], [-2.04, 8.57, 32.94], [-3.58, 9.46, 31.79], [-3.45, 7.7, 29.62], [-3.57, 9.45, 27.44], [-2.04, 8.57, 26.24], [-3.53, 7.68, 25.13], [-5.28, 12.11, 36.24], [-5.16, 10.34, 34.1], [-3.7, 11.23, 32.94], [-5.25, 12.13, 31.79], [-5.11, 10.36, 29.62], [-5.25, 12.12, 27.48], [-3.7, 11.21, 26.31], [-5.19, 10.35, 25.22], [1.04, 6.79, 36.24], [1.17, 5.02, 34.1], [2.62, 5.91, 32.94], [1.08, 6.8, 31.79], [1.21, 5.04, 29.62], [1.08, 6.82, 27.46], [2.62, 5.9, 26.32], [1.15, 5.0, 25.22], [-0.62, 9.45, 36.24], [-0.5, 7.68, 34.1], [0.96, 8.57, 32.94], [-0.59, 9.46, 31.79], [-0.45, 7.7, 29.62], [-0.59, 9.46, 27.44], [0.97, 8.57, 26.28], [-0.48, 7.68, 25.14], [-4.95, 6.79, 36.24], [-4.82, 5.02, 34.1], [-3.37, 5.91, 32.94], [-4.91, 6.8, 31.79], [-4.78, 5.04, 29.62], [-4.91, 6.81, 27.46], [-3.37, 5.92, 26.3], [-4.83, 5.01, 25.23], [-6.62, 9.45, 36.24], [-6.49, 7.68, 34.1], [-5.04, 8.57, 32.94], [-6.58, 9.46, 31.79], [-6.45, 7.7, 29.62], [-6.58, 9.45, 27.46], [-5.05, 8.57, 26.28], [-6.52, 7.64, 25.2], [-0.29, 4.12, 36.24], [-0.16, 2.35, 34.1], [1.29, 3.24, 32.94], [-0.25, 4.14, 31.79], [-0.12, 2.37, 29.62], [-0.26, 4.15, 27.47], [1.28, 3.25, 26.33], [-0.17, 2.36, 25.2], [-1.96, 6.79, 36.24], [-1.83, 5.02, 34.1], [-0.37, 5.91, 32.94], [-1.92, 6.8, 31.79], [-1.78, 5.04, 29.62], [-1.92, 6.82, 27.43], [-0.38, 5.92, 26.31], [-1.84, 5.05, 25.14], [-2.29, 12.11, 36.24], [-2.16, 10.34, 34.1], [-0.71, 11.23, 32.94], [-2.25, 12.13, 31.79], [-2.12, 10.36, 29.62], [-2.25, 12.11, 27.46], [-0.7, 11.23, 26.3], [-2.16, 10.35, 25.14], [-3.95, 14.77, 36.24], [-3.82, 13.0, 34.1], [-2.37, 13.9, 32.94], [-3.92, 14.79, 31.79], [-3.78, 13.03, 29.62], [-3.92, 14.79, 27.48], [-2.38, 13.89, 26.32], [-3.84, 12.98, 25.24], [2.37, 9.45, 36.24], [2.5, 7.68, 34.1], [-0.04, 0.58, 32.94], [2.41, 9.46, 31.79], [2.54, 7.7, 29.62], [2.41, 9.46, 27.45], [-0.05, 0.57, 26.29], [2.52, 7.64, 25.18], [-3.29, 4.12, 36.24], [0.84, 10.34, 34.1], [-1.71, 3.24, 32.94], [-3.25, 4.14, 31.79], [0.88, 10.36, 29.62], [-3.24, 4.15, 27.46], [-1.7, 3.27, 26.31], [0.85, 10.36, 25.24]], "relaxed_positions_A": [[-2.0, 4.0, 6.96], [-4.0, 5.99, 8.82], [-0.0, 11.98, 10.04], [-2.0, 5.99, 10.04], [-2.0, 3.99, 11.26], [-3.99, 5.99, 13.1], [-2.0, 3.99, 16.2], [-3.99, 5.99, 18.04], [-0.05, 11.98, 19.31], [-2.01, 5.99, 19.32], [-1.99, 3.97, 20.59], [-3.94, 5.92, 22.68], [-2.0, 7.99, 6.96], [-4.0, 9.98, 8.82], [-4.0, 7.99, 10.04], [-2.0, 9.99, 10.04], [-2.0, 7.99, 11.26], [-3.99, 9.99, 13.1], [-2.0, 7.99, 16.2], [-3.99, 9.99, 18.04], [-3.99, 7.98, 19.32], [-2.02, 9.97, 19.37], [-2.01, 7.95, 20.41], [-3.91, 9.85, 22.79], [-2.0, 11.99, 6.96], [-4.0, 13.98, 8.82], [-4.0, 11.98, 10.04], [-2.0, 13.98, 10.04], [-2.0, 11.98, 11.26], [-3.99, 13.98, 13.1], [-2.0, 11.98, 16.2], [-3.99, 13.98, 18.04], [-3.96, 11.99, 19.3], [-6.0, 6.0, 19.33], [-2.0, 12.0, 20.47], [-4.0, 14.36, 22.82], [-5.99, 7.99, 6.96], [-0.0, 1.99, 8.82], [3.99, 7.99, 10.04], [-5.99, 9.99, 10.04], [-5.99, 7.99, 11.26], [0.0, 2.0, 13.1], [-5.99, 7.99, 16.2], [0.0, 2.0, 18.04], [-7.98, 7.99, 19.36], [-5.95, 10.01, 19.32], [-5.98, 7.99, 20.51], [0.02, 2.07, 22.43], [2.0, 4.0, 6.96], [-0.0, 5.99, 8.82], [-0.0, 3.99, 10.04], [2.0, 5.99, 10.04], [-5.99, 11.98, 11.26], [0.0, 5.99, 13.1], [-5.99, 11.98, 16.2], [0.0, 5.99, 18.04], [0.02, 4.0, 19.33], [2.0, 6.01, 19.31], [-5.99, 11.98, 20.47], [-0.05, 5.91, 22.75], [2.0, 7.99, 6.96], [-0.0, 9.98, 8.82], [-0.0, 7.99, 10.04], [2.0, 9.99, 10.04], [2.0, 7.99, 11.26], [0.0, 9.99, 13.1], [2.0, 7.99, 16.2], [0.0, 9.99, 18.04], [-0.03, 7.99, 19.32], [1.98, 9.95, 19.26], [1.99, 8.04, 20.46], [-0.19, 9.82, 22.75], [-3.6, 9.45, 36.18], [-3.47, 7.68, 34.03], [-2.02, 8.57, 32.88], [-3.56, 9.47, 31.73], [-3.43, 7.7, 29.56], [-3.57, 9.44, 27.36], [-2.03, 8.58, 26.15], [-3.5, 7.67, 25.06], [-5.26, 12.11, 36.18], [-5.13, 10.34, 34.03], [-3.68, 11.23, 32.88], [-5.23, 12.13, 31.73], [-5.09, 10.36, 29.56], [-5.24, 12.12, 27.42], [-3.7, 11.2, 26.24], [-5.2, 10.37, 25.15], [1.06, 6.79, 36.18], [1.19, 5.02, 34.03], [2.64, 5.91, 32.88], [1.1, 6.8, 31.73], [1.23, 5.04, 29.56], [1.08, 6.81, 27.37], [2.63, 5.9, 26.22], [1.19, 4.98, 25.13], [-0.6, 9.45, 36.18], [-0.47, 7.68, 34.03], [0.98, 8.57, 32.88], [-0.57, 9.47, 31.73], [-0.43, 7.7, 29.56], [-0.59, 9.45, 27.36], [0.96, 8.57, 26.19], [-0.48, 7.67, 25.06], [-4.93, 6.79, 36.18], [-4.8, 5.02, 34.03], [-3.35, 5.91, 32.88], [-4.89, 6.8, 31.73], [-4.76, 5.04, 29.56], [-4.91, 6.8, 27.37], [-3.36, 5.91, 26.2], [-4.83, 4.99, 25.13], [-6.59, 9.45, 36.18], [-6.47, 7.68, 34.03], [-5.01, 8.57, 32.88], [-6.56, 9.47, 31.73], [-6.42, 7.7, 29.56], [-6.58, 9.44, 27.39], [-5.03, 8.56, 26.18], [-6.5, 7.65, 25.1], [-0.27, 4.12, 36.18], [-0.14, 2.35, 34.03], [1.31, 3.25, 32.88], [-0.23, 4.14, 31.73], [-0.1, 2.38, 29.56], [-0.26, 4.15, 27.4], [1.27, 3.25, 26.26], [-0.18, 2.35, 25.15], [-1.93, 6.79, 36.18], [-1.81, 5.02, 34.03], [-0.35, 5.91, 32.88], [-1.9, 6.8, 31.73], [-1.76, 5.04, 29.56], [-1.91, 6.81, 27.35], [-0.37, 5.9, 26.21], [-1.82, 5.02, 25.07], [-2.27, 12.11, 36.18], [-2.14, 10.34, 34.03], [-0.69, 11.23, 32.88], [-2.23, 12.13, 31.73], [-2.1, 10.36, 29.56], [-2.24, 12.11, 27.4], [-0.69, 11.23, 26.22], [-2.15, 10.36, 25.08], [-3.93, 14.78, 36.18], [-3.8, 13.01, 34.03], [-2.35, 13.9, 32.88], [-3.89, 14.79, 31.73], [-3.76, 13.03, 29.56], [-3.91, 14.78, 27.38], [-2.37, 13.89, 26.22], [-3.82, 12.94, 25.15], [2.39, 9.45, 36.18], [2.52, 7.68, 34.03], [-0.02, 0.58, 32.88], [2.43, 9.47, 31.73], [2.56, 7.7, 29.56], [2.42, 9.46, 27.4], [-0.04, 0.56, 26.2], [2.51, 7.66, 25.1], [-3.27, 4.12, 36.18], [0.86, 10.34, 34.03], [-1.68, 3.25, 32.88], [-3.23, 4.14, 31.73], [0.9, 10.36, 29.56], [-3.24, 4.15, 27.39], [-1.69, 3.27, 26.24], [0.88, 10.36, 25.17]], "largest_force_eV_per_A": 0.063}, "notes_on_the_results": {"known_limit": "Against measurements of liquid metals on crystals with a gap, this method's works of separation did worse than predicting no change. They are those of ideal, clean faces, and can be many times the measured ones, above all on diamond, SiC and nitrides. ", "warnings": ["The Fermi level has reached r²SCAN's own conduction band, whose carriers hold it back, so the barriers are less sure. The edges are read just behind the relaxed atoms.", "A negative barrier's size isn't reliable, since the edges were corrected after the charge had settled, and the k-mesh misses the band's extremum. It means that there is little or no barrier, and that the other is about the gap."]}, "run_times": ["structure search with the learned potential PET-MAD and D3 (168 atoms): 177 s on 16 vCPUs (Intel Xeon).", "r²SCAN+rVV10 potentials and edges of a bulk crystal in our DFT code (6 atoms): 7 s on 16 vCPUs (AMD EPYC).", "HSE06 band edges of a bulk crystal in our DFT code (6 atoms): 9 s on 16 vCPUs (Intel Xeon).", "r²SCAN+rVV10 relaxation of a slab in our DFT code, 6 runs (72 to 168 atoms): 24 to 3,275 s each on 16 vCPUs (AMD EPYC, Intel Xeon).", "r²SCAN+rVV10 single point of a slab in our DFT code, 2 runs (168 atoms): 346 to 428 s each on 60 vCPUs (Intel Xeon).", "r²SCAN+rVV10 single point of a slab in our DFT code, 3 runs (72 to 96 atoms): 65 to 275 s each on 16 vCPUs (Intel Xeon)."]}